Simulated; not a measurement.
{"series": "Adsorption of pyridine on bare HfO₂", "what_changes": "its form and face", "about": "These values are gathered from the members' own records, and the series may have further members that aren't given here. A pair of members is compared in the methods that have both. The methods disagree on it if two put it in opposite orders, each by more than any stated margin, and it's otherwise too close to tell if one is within that margin. Signs are counted likewise. A percentage is null where the mean size is within the margin. Agreement between methods doesn't show that they're right.", "quantities": [{"quantity": "adsorption energy, in eV", "methods_and_checks": ["Plane-wave PAW DFT, with one adsorbate in a periodic slab's cell. A learned potential proposed the poses, r²SCAN+rVV10 relaxed the best, and the other functionals took its lowest structure, which they relaxed again on metals and left as it was elsewhere, so another form may be lower in them. Each value is for the lowest structure found in which the adsorbate stays whole, counted from the clean slab and the free adsorbate, and is negative for binding. A member that reacted in every start, or in effect in its lowest structure, is missing. Reactions weren't searched for and no barrier was calculated, so a member with no remark on a lower product may be only metastable too. Members can also differ in their cell, as each one's coverage shows, and unlike surfaces in their slab's thickness and in how fully they're ended."], "members": [{"member": "bare monoclinic HfO₂(-111)", "note": "0.8 per nm²; N bonded to the surface's Hf at 2.37 Å", "r²SCAN+rVV10": -1.52, "rev-vdW-DF2": -1.34, "RPBE-D3": -1.29, "HSE06-D3": -1.56, "ωB97M-V": -1.55}, {"member": "bare monoclinic HfO₂(001)", "note": "0.9 per nm²; N bonded to the surface's Hf at 2.28 Å, with 1 Hf–O bond of the slab opened; counted from a metastable form of the clean slab", "r²SCAN+rVV10": -2.17, "rev-vdW-DF2": -1.86, "RPBE-D3": -1.71, "HSE06-D3": -2.26, "ωB97M-V": -2.18}, {"member": "bare amorphous HfO₂", "note": "0.8 per nm²; N bonded to the surface's Hf at 2.32 Å; its class is unchecked against measurements", "r²SCAN+rVV10": -1.91, "rev-vdW-DF2": -1.71, "RPBE-D3": -1.58, "HSE06-D3": -1.95, "ωB97M-V": -1.96}], "agreement": {"margin": 0.05, "all methods": {"on_each_member's_sign": {"agree": 3, "disagree": 0}, "on_each_pair's_order": {"agree": 3, "disagree": 0}}, "rev-vdW-DF2 against r²SCAN+rVV10": {"on_each_member's_sign": {"agree": 3, "disagree": 0}, "on_each_pair's_order": {"agree": 3, "disagree": 0}, "mean_difference": 0.23, "mean_absolute_difference_as_percent_of_the_mean_size": 12.3, "mean_absolute_difference_in_changes_between_members_as_percent_of_their_mean_size": 20.0}, "RPBE-D3 against r²SCAN+rVV10": {"on_each_member's_sign": {"agree": 3, "disagree": 0}, "on_each_pair's_order": {"agree": 3, "disagree": 0}, "mean_difference": 0.34, "mean_absolute_difference_as_percent_of_the_mean_size": 18.2, "mean_absolute_difference_in_changes_between_members_as_percent_of_their_mean_size": 35.4}, "HSE06-D3 against r²SCAN+rVV10": {"on_each_member's_sign": {"agree": 3, "disagree": 0}, "on_each_pair's_order": {"agree": 3, "disagree": 0}, "mean_difference": -0.0567, "mean_absolute_difference_as_percent_of_the_mean_size": 3.0, "mean_absolute_difference_in_changes_between_members_as_percent_of_their_mean_size": 7.7}, "ωB97M-V against r²SCAN+rVV10": {"on_each_member's_sign": {"agree": 3, "disagree": 0}, "on_each_pair's_order": {"agree": 3, "disagree": 0}, "mean_difference": -0.03, "mean_absolute_difference_as_percent_of_the_mean_size": 1.6, "mean_absolute_difference_in_changes_between_members_as_percent_of_their_mean_size": 6.2}}}]}